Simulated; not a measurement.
{"material": "Fm-3m YSb(100) on P-1 HfZrO₄(110) [baddeleyite (110)]", "family": "metals on semiconductors and insulators", "design": {"substrate": "HfZrO4", "film": "YSb", "fit": 1}, "method": "One abrupt interface between two stoichiometric slabs in vacuum, at 0 K, with the film strained to the substrate. Indices are on the axes of each space group's standard setting. Each crystal was relaxed beforehand in r²SCAN+rVV10 in VASP. The learned potential PET-MAD ranked its faces and endings, and with D3 chose the arrangement, and but for magnetic metals and some other magnets set the film's thinning and inner displacements and each slab's far face, which DFT holds as they are. r²SCAN+rVV10 in our DFT code (PAW, 480 eV, dipole correction) relaxed up to 6 Å on each side of the interface, and the same atoms of each slab alone, for up to three pairs of endings. The values are those of the pair with the highest work of separation less the cost of its two cuts, which is the potential's less what the bare slabs gain in DFT. Band edges are those of the unstrained bulk crystals in HSE06, plus any spin–orbit shift from r²SCAN in VASP, lined up by the atoms' potentials in each slab's middle, and followed to the interface along any field there.", "check_against_measurements": {"summary": "The barriers were compared with published measurements on 249 pairs, whatever face was measured and with a pair's two barriers related by its measured gap, and were 0.45 eV off for electrons and 0.53 for holes (root mean square), with the largest misses on wide gaps. Their differences between two substrates under one metal beat predicting none, though for electrons only narrowly without the gaps of over 5 eV, but those between two metals on one substrate didn't: they were 0.44 eV off against 0.38, though 70% of those measured at 0.2 eV or more had the right sign. The works were compared with those of 62 pairs, mostly from liquid drops on ceramics or glass and then raised by 28% (the median by which the solid metals' calculated surface energies exceed their liquids' measured surface tensions), and were 0.76 J/m² too high on average, most of all on nitrides, SiC and diamond, and their differences were worse than predicting none (1.04 against 0.54 J/m²). The dipole is unchecked. Where two metals' barriers were calculated to differ by 0.65 eV or more, the measured difference was typically a third of that, so a ranking of metals is the calculation's, and may not hold in real contacts. The 25 electron barriers that were calculated at 0.6 eV or less, with 1.5 eV or more for holes, were 0.5 eV too low on average. About a fifth of the library was added after this comparison: most of its magnets, ordered alloys and semimetals, every crystal of over 24 atoms, and those with Pr, Nd or a noble gas. Eleven electron barriers with those metals, seven of them Cr's, were then 0.77 eV off, or 0.43 without Cr on BN, which was 2.2 eV too low. Three more were stopped unfinished.", "properties": {"electron barrier": {"bar": "missed, with an error in a change of substrate of 0.63 eV, against a bar of 0.40 and 1.31 for predicting no change", "least_change_taken_as_resolved": "0.65 eV"}, "hole barrier": {"bar": "missed, with an error in a change of substrate of 0.80 eV, against a bar of 0.40 and 1.71 for predicting no change", "least_change_taken_as_resolved": "0.8 eV"}}, "failed": {"a barrier's change between two metals on one substrate": "an error of 0.44 eV, against a bar of 0.40 and 0.38 for predicting no change", "work of separation": "an error in a change of 1.04 J/m², against a bar of 0.45 and 0.54 for predicting no change"}}, "known_limit": "Against measurements of liquid metals on crystals with a gap, this method's works of separation did worse than predicting no change. They are those of ideal, clean faces, and can be many times the measured ones, above all on diamond, SiC and nitrides.", "warnings": ["HfZrO₄ is a small ordered cell, which stands for a crystal whose mixed atoms are usually disordered. Its gap and band edges may differ from a random one's by a few tenths of an eV.", "Nothing tests how far the two crystals would react in time, or whether this interface could be grown. Other faces, endings or oxygen contents can give very different values."], "caution": "Some of these results are doubtful; see the notes after them.", "substrate": {"formula": "HfZrO4", "space_group": "P-1", "lattice_lengths_A": [5.118, 5.194, 5.295], "face": "(110)", "cells_in_the_ending": 1, "outer_planes_before_relaxing": "ZrO₃, Hf at 0.5 Å, O at 0.8 Å, O at 1.5 Å", "on_the_relaxed_bare_face": "each element's outermost atom lies at a depth of 0.0 Å for O, 0.4 Å for Zr and 0.5 Å for Hf", "hse06_gap_eV": 5.37, "r2scan_rvv10_gap_without_spin_orbit_coupling_eV": 4.29, "spin_orbit_coupling_included": true, "bare_ionisation_energy_eV": 6.95, "bare_electron_affinity_eV": 1.58}, "film": {"formula": "YSb", "space_group": "Fm-3m", "lattice_lengths_A": [6.192, 6.192, 6.192], "face": "(100)", "cells_in_the_ending": 1, "outer_planes_before_relaxing": "YSb, YSb at 3.1 Å", "on_the_relaxed_bare_face": "each element's outermost atom lies at a depth of 0.0 Å for Sb and 0.2 Å for Y", "note": "The lattice lengths are the unstrained crystal's, and the bare levels the strained film's.", "bare_work_function_eV": 4.04}, "fit": "6 cells of YSb(100) on 3 of HfZrO₄(110), with [011] along [1-1-1], in 114.9 Å² and 228 atoms; the film is strained by +2.9% and −2.9% in the plane and +0.2% along its normal", "values": {"electron_barrier_eV": 1.13, "hole_barrier_eV": 4.24, "work_of_separation_J_per_m2": 0.93, "shortest_distance_across_A": 2.24, "interface_dipole_eV": 1.33}, "standard_errors": {}, "definitions": {"electron_barrier_eV": "The substrate's conduction edge less the Fermi level.", "hole_barrier_eV": "The Fermi level less the substrate's valence edge.", "work_of_separation_J_per_m2": "The energy to part the interface into two relaxed slabs, with the film still strained.", "shortest_distance_across_A": "The shortest distance between an atom of the substrate and one of the film.", "interface_dipole_eV": "How far joining raises the film's levels against the substrate's, from where a common vacuum level puts them."}, "search": ["the learned potential PET-MAD, with D3's dispersion, relaxed 32 placings, and has a work of separation of 1.04 J/m² for this one", "HfZrO₄ ends, before relaxing and in one cell of its face, in ZrO₃, Hf at 0.5 Å, O at 0.8 Å, O at 1.5 Å", "YSb ends, before relaxing and in one cell of its face, in YSb, YSb at 3.1 Å", "HfZrO₄'s indices are on its ordered cell's axes, and its (110) is the (110) face of its parent baddeleyite"], "other_endings": [], "bonding": "shortest distance across 2.24 Å (Y–O, the film's atom first); contacts within 1.17 times their covalent radii and 0.7 Å of both atoms' shortest: Y–O 7.0 per nm² at 2.24–2.65 Å, Sb–Hf 2.6 per nm² at 3.01–3.43 Å, Sb–Zr 1.7 per nm² at 3.14–3.20 Å, Y–Zr 0.9 per nm² at 3.43 Å", "structure": {"cell_A": [[-4.474, 7.237, 0.0], [-11.41, -7.237, 0.0], [0.0, 0.0, 43.2]], "symbols": "O O O Zr Hf O O Hf Zr O O O O O O Zr Hf O O Hf Zr O O O O O O Zr Hf O O Hf Zr O O O O O O Zr Hf O O Hf Zr O O O O O O Zr Hf O O Hf Zr O O O O O O Zr Hf O O Hf Zr O O O O O O Zr Hf O O Hf Zr O O O O O O Zr Hf O O Hf Zr O O O O O O Zr Hf O O Hf Zr O O O O O O Zr Hf O O Hf Zr O O O O O O Zr Hf O O Hf Zr O O O O O O Zr Hf O O Hf Zr O O O O O O Zr Hf O O Hf Zr O O O O O O Zr Hf O O Hf Zr O O O O O O Zr Hf O O Hf Zr O O O Y Sb Y Sb Y Sb Y Sb Y Sb Y Sb Y Sb Y Sb Y Sb Y Sb Y Sb Y Sb Y Sb Y Sb Y Sb Y Sb Y Sb Y Sb Y Sb Y Sb Y Sb Y Sb Y Sb Y Sb", "substrate_atoms": 180, "positions_from_the_learned_potential_A": [[-8.02, 4.17, 7.3], [-5.51, 4.26, 7.35], [-3.84, -0.1, 7.42], [-6.69, 2.58, 7.66], [-2.31, -1.35, 7.81], [-6.55, 0.48, 7.62], [-10.31, 2.27, 8.78], [-9.34, 4.07, 8.92], [-10.16, 0.23, 9.06], [-7.68, 2.7, 9.31], [-5.31, 5.78, 9.38], [-3.46, -1.55, 9.49], [-8.98, 0.66, 10.85], [-6.34, 0.75, 10.92], [-9.34, 3.63, 11.0], [-2.23, -1.01, 11.16], [-7.63, 2.38, 11.35], [-6.7, 4.19, 11.59], [-4.96, 5.94, 12.32], [-10.19, 0.52, 12.63], [-4.96, 3.95, 12.82], [-3.14, -0.68, 12.94], [-6.19, 2.16, 13.03], [-8.84, 2.22, 13.08], [-4.5, -2.83, 14.48], [-6.33, 4.47, 14.53], [-10.2, 0.07, 14.63], [-7.56, 2.68, 14.75], [-3.15, -1.13, 14.94], [-7.57, 0.68, 15.25], [-5.79, 2.43, 15.94], [-4.91, 4.24, 16.25], [-5.8, 0.43, 16.44], [-8.45, 3.04, 16.56], [-6.21, 5.88, 16.66], [-4.38, -1.3, 16.7], [-9.81, 0.89, 18.11], [-7.16, 0.95, 18.16], [-4.92, 3.79, 18.25], [-3.1, -0.84, 18.37], [-8.46, 2.59, 18.56], [-7.58, 4.4, 18.87], [-5.83, 6.15, 19.61], [-5.72, 0.72, 19.87], [-5.81, 4.13, 20.03], [-3.97, -0.47, 20.22], [-7.01, 2.33, 20.27], [-9.7, 2.43, 20.32], [-5.35, -2.53, 21.62], [-7.17, 4.44, 21.86], [-5.65, 0.37, 21.97], [-8.47, 2.82, 21.94], [-4.0, -0.93, 22.21], [-8.26, 0.85, 22.5], [-6.59, 2.58, 24.05], [-5.77, 4.44, 23.5], [-6.66, 0.44, 23.72], [-9.43, 3.11, 23.57], [-2.56, -1.16, 23.69], [-5.23, -1.19, 24.0], [-2.73, 4.17, 7.3], [-11.63, -2.98, 7.35], [-14.43, -0.1, 7.42], [-12.8, -4.66, 7.66], [-12.89, -1.35, 7.81], [-1.25, 0.48, 7.62], [-5.01, 2.27, 8.78], [-4.04, 4.07, 8.92], [-4.87, 0.23, 9.06], [-2.39, 2.7, 9.31], [-11.43, -1.46, 9.38], [-14.05, -1.55, 9.49], [-3.68, 0.66, 10.85], [-1.04, 0.75, 10.92], [-4.04, 3.63, 11.0], [-12.82, -1.01, 11.16], [-2.33, 2.38, 11.35], [-12.82, -3.05, 11.59], [-11.07, -1.29, 12.32], [-4.9, 0.52, 12.63], [-11.08, -3.29, 12.82], [-13.73, -0.68, 12.94], [-12.31, -5.08, 13.03], [-3.54, 2.22, 13.08], [-3.68, 4.41, 14.48], [-12.45, -2.77, 14.53], [-4.91, 0.07, 14.63], [-2.26, 2.68, 14.75], [-13.74, -1.13, 14.94], [-2.27, 0.68, 15.25], [-11.91, -4.81, 15.94], [-11.02, -3.0, 16.25], [-0.5, 0.43, 16.44], [-3.16, 3.04, 16.56], [-12.32, -1.36, 16.66], [-14.97, -1.3, 16.7], [-4.52, 0.89, 18.11], [-1.87, 0.95, 18.16], [-11.03, -3.45, 18.25], [-13.69, -0.84, 18.37], [-3.17, 2.59, 18.56], [-13.7, -2.83, 18.87], [-11.94, -1.08, 19.62], [-0.46, 0.73, 19.84], [-11.94, -3.09, 20.04], [-14.61, -0.48, 20.19], [-1.74, 2.37, 20.31], [-4.37, 2.44, 20.36], [-4.59, 4.63, 21.71], [-13.29, -2.61, 21.76], [-0.46, 0.34, 21.87], [-3.11, 2.95, 22.04], [-14.63, -0.96, 22.19], [-3.12, 0.95, 22.54], [-12.7, -4.6, 23.38], [-11.81, -2.78, 23.51], [-1.41, 0.55, 23.58], [-3.86, 3.65, 23.86], [-13.21, -1.27, 23.85], [-4.46, 6.2, 23.9], [-8.85, -3.07, 7.3], [-6.33, -2.98, 7.35], [-9.13, -0.1, 7.42], [-7.51, -4.66, 7.66], [-7.6, -1.35, 7.81], [-11.84, 0.48, 7.62], [-11.13, -4.97, 8.78], [-10.16, -3.16, 8.92], [-15.46, 0.23, 9.06], [-8.51, -4.54, 9.31], [-6.13, -1.46, 9.38], [-8.76, -1.55, 9.49], [-14.27, 0.66, 10.85], [-11.63, 0.75, 10.92], [-10.16, -3.61, 11.0], [-7.52, -1.01, 11.16], [-8.45, -4.85, 11.35], [-7.52, -3.05, 11.59], [-5.78, -1.29, 12.32], [-11.01, -6.72, 12.63], [-5.78, -3.29, 12.82], [-8.44, -0.68, 12.94], [-11.49, 2.16, 13.03], [-9.66, -5.02, 13.08], [-9.8, -2.83, 14.48], [-7.15, -2.77, 14.53], [-15.5, 0.07, 14.63], [-8.38, -4.56, 14.75], [-8.45, -1.13, 14.94], [-12.86, 0.68, 15.25], [-11.08, 2.43, 15.94], [-5.73, -3.0, 16.25], [-11.09, 0.43, 16.44], [-9.27, -4.2, 16.56], [-7.03, -1.36, 16.66], [-9.67, -1.3, 16.7], [-10.63, -6.35, 18.11], [-12.46, 0.95, 18.16], [-5.74, -3.45, 18.25], [-8.39, -0.84, 18.37], [-9.28, -4.65, 18.56], [-8.4, -2.83, 18.87], [-6.64, -1.07, 19.6], [-11.04, 0.72, 19.87], [-6.65, -3.09, 20.01], [-9.3, -0.49, 20.24], [-7.87, -4.9, 20.32], [-10.51, -4.78, 20.36], [-10.67, -2.56, 21.76], [-7.99, -2.69, 21.73], [-11.0, 0.43, 21.94], [-9.26, -4.31, 22.01], [-9.32, -0.89, 22.28], [-13.74, 0.9, 22.51], [-7.66, -4.53, 23.63], [-6.46, -2.85, 23.33], [-12.08, 0.6, 23.65], [-10.02, -3.73, 23.86], [-7.83, -1.29, 23.72], [-10.61, -0.83, 24.09], [-3.8, 1.85, 35.65], [-4.58, -1.16, 35.9], [-4.58, -1.16, 32.74], [-3.8, 1.85, 32.66], [-3.82, 1.87, 29.54], [-4.55, -1.16, 29.59], [-4.59, -1.23, 26.24], [-3.74, 1.73, 26.39], [-11.41, -2.97, 35.65], [-0.78, 1.25, 35.9], [-0.78, 1.25, 32.74], [-11.4, -2.97, 32.66], [-11.41, -2.94, 29.61], [-0.77, 1.24, 29.78], [-12.19, -5.95, 26.92], [-11.68, -2.97, 26.58], [-7.6, -0.56, 35.65], [-8.39, -3.57, 35.9], [-8.38, -3.57, 32.74], [-7.6, -0.56, 32.66], [-7.55, -0.57, 29.61], [-8.42, -3.55, 29.57], [-8.81, -3.71, 25.68], [-7.54, -0.44, 26.57], [-6.04, 5.47, 35.65], [-6.82, 2.46, 35.9], [-6.82, 2.46, 32.74], [-6.03, 5.47, 32.66], [-6.01, 5.4, 29.62], [-6.84, 2.45, 29.62], [-6.86, 2.55, 26.44], [-6.02, 5.46, 26.58], [-13.64, 0.65, 35.65], [-3.02, 4.87, 35.9], [-3.01, 4.87, 32.74], [-13.64, 0.65, 32.66], [-13.59, 0.67, 29.59], [-14.42, -2.35, 29.63], [-3.18, 5.0, 25.52], [-13.63, 0.65, 26.44], [-9.84, 3.06, 35.65], [-10.62, 0.04, 35.9], [-10.62, 0.04, 32.74], [-9.84, 3.06, 32.66], [-9.89, 3.11, 29.57], [-10.59, 0.06, 29.65], [-10.51, -0.07, 26.59], [-10.08, 3.06, 26.5]], "relaxed_positions_A": [[-8.02, 4.17, 7.3], [-5.51, 4.26, 7.35], [-3.84, -0.1, 7.42], [-6.69, 2.58, 7.66], [-2.31, -1.35, 7.81], [-6.55, 0.48, 7.62], [-10.31, 2.27, 8.78], [-9.34, 4.07, 8.92], [-10.16, 0.23, 9.06], [-7.68, 2.7, 9.31], [-5.31, 5.78, 9.38], [-3.46, -1.55, 9.49], [-8.98, 0.66, 10.85], [-6.34, 0.75, 10.92], [-9.34, 3.63, 11.0], [-2.23, -1.01, 11.16], [-7.63, 2.38, 11.35], [-6.7, 4.19, 11.59], [-4.96, 5.94, 12.32], [-10.19, 0.52, 12.63], [-4.96, 3.95, 12.82], [-3.14, -0.68, 12.94], [-6.19, 2.16, 13.03], [-8.84, 2.22, 13.08], [-4.5, -2.83, 14.48], [-6.33, 4.47, 14.53], [-10.2, 0.07, 14.63], [-7.56, 2.68, 14.75], [-3.15, -1.13, 14.94], [-7.57, 0.68, 15.25], [-5.79, 2.43, 15.94], [-4.91, 4.24, 16.25], [-5.8, 0.43, 16.44], [-8.45, 3.04, 16.56], [-6.21, 5.88, 16.66], [-4.38, -1.3, 16.7], [-9.81, 0.89, 18.11], [-7.16, 0.95, 18.16], [-4.92, 3.79, 18.25], [-3.1, -0.84, 18.37], [-8.46, 2.59, 18.56], [-7.58, 4.4, 18.87], [-5.81, 6.15, 19.58], [-5.72, 0.72, 19.89], [-5.81, 4.13, 20.05], [-3.95, -0.47, 20.2], [-7.01, 2.33, 20.25], [-9.69, 2.44, 20.32], [-5.34, -2.53, 21.64], [-7.16, 4.46, 21.83], [-5.65, 0.37, 21.94], [-8.44, 2.82, 21.96], [-4.0, -0.93, 22.21], [-8.25, 0.83, 22.45], [-6.63, 2.59, 23.93], [-5.76, 4.44, 23.49], [-6.68, 0.44, 23.7], [-9.49, 3.04, 23.53], [-2.54, -1.16, 23.65], [-5.24, -1.18, 24.0], [-2.73, 4.17, 7.3], [-11.63, -2.98, 7.35], [-14.43, -0.1, 7.42], [-12.8, -4.66, 7.66], [-12.89, -1.35, 7.81], [-1.25, 0.48, 7.62], [-5.01, 2.27, 8.78], [-4.04, 4.07, 8.92], [-4.87, 0.23, 9.06], [-2.39, 2.7, 9.31], [-11.43, -1.46, 9.38], [-14.05, -1.55, 9.49], [-3.68, 0.66, 10.85], [-1.04, 0.75, 10.92], [-4.04, 3.63, 11.0], [-12.82, -1.01, 11.16], [-2.33, 2.38, 11.35], [-12.82, -3.05, 11.59], [-11.07, -1.29, 12.32], [-4.9, 0.52, 12.63], [-11.08, -3.29, 12.82], [-13.73, -0.68, 12.94], [-12.31, -5.08, 13.03], [-3.54, 2.22, 13.08], [-3.68, 4.41, 14.48], [-12.45, -2.77, 14.53], [-4.91, 0.07, 14.63], [-2.26, 2.68, 14.75], [-13.74, -1.13, 14.94], [-2.27, 0.68, 15.25], [-11.91, -4.81, 15.94], [-11.02, -3.0, 16.25], [-0.5, 0.43, 16.44], [-3.16, 3.04, 16.56], [-12.32, -1.36, 16.66], [-14.97, -1.3, 16.7], [-4.52, 0.89, 18.11], [-1.87, 0.95, 18.16], [-11.03, -3.45, 18.25], [-13.69, -0.84, 18.37], [-3.17, 2.59, 18.56], [-13.7, -2.83, 18.87], [-11.93, -1.08, 19.59], [-0.45, 0.73, 19.86], [-11.94, -3.09, 20.07], [-14.59, -0.48, 20.18], [-1.74, 2.36, 20.29], [-4.37, 2.45, 20.35], [-4.59, 4.63, 21.69], [-13.29, -2.61, 21.74], [-0.45, 0.34, 21.86], [-3.1, 2.95, 22.06], [-14.62, -0.96, 22.21], [-3.11, 0.95, 22.52], [-12.68, -4.6, 23.34], [-11.81, -2.79, 23.55], [-1.41, 0.53, 23.6], [-3.85, 3.66, 23.83], [-13.2, -1.25, 23.82], [-4.45, 6.19, 23.89], [-8.85, -3.07, 7.3], [-6.33, -2.98, 7.35], [-9.13, -0.1, 7.42], [-7.51, -4.66, 7.66], [-7.6, -1.35, 7.81], [-11.84, 0.48, 7.62], [-11.13, -4.97, 8.78], [-10.16, -3.16, 8.92], [-15.46, 0.23, 9.06], [-8.51, -4.54, 9.31], [-6.13, -1.46, 9.38], [-8.76, -1.55, 9.49], [-14.27, 0.66, 10.85], [-11.63, 0.75, 10.92], [-10.16, -3.61, 11.0], [-7.52, -1.01, 11.16], [-8.45, -4.85, 11.35], [-7.52, -3.05, 11.59], [-5.78, -1.29, 12.32], [-11.01, -6.72, 12.63], [-5.78, -3.29, 12.82], [-8.44, -0.68, 12.94], [-11.49, 2.16, 13.03], [-9.66, -5.02, 13.08], [-9.8, -2.83, 14.48], [-7.15, -2.77, 14.53], [-15.5, 0.07, 14.63], [-8.38, -4.56, 14.75], [-8.45, -1.13, 14.94], [-12.86, 0.68, 15.25], [-11.08, 2.43, 15.94], [-5.73, -3.0, 16.25], [-11.09, 0.43, 16.44], [-9.27, -4.2, 16.56], [-7.03, -1.36, 16.66], [-9.67, -1.3, 16.7], [-10.63, -6.35, 18.11], [-12.46, 0.95, 18.16], [-5.74, -3.45, 18.25], [-8.39, -0.84, 18.37], [-9.28, -4.65, 18.56], [-8.4, -2.83, 18.87], [-6.62, -1.08, 19.58], [-11.03, 0.71, 19.88], [-6.65, -3.09, 20.03], [-9.29, -0.5, 20.22], [-7.86, -4.89, 20.29], [-10.51, -4.77, 20.35], [-10.67, -2.57, 21.76], [-7.98, -2.69, 21.73], [-11.01, 0.42, 21.91], [-9.26, -4.3, 22.05], [-9.33, -0.91, 22.29], [-13.73, 0.9, 22.48], [-7.67, -4.54, 23.61], [-6.46, -2.86, 23.36], [-12.08, 0.59, 23.65], [-10.0, -3.68, 23.87], [-7.83, -1.28, 23.7], [-10.62, -0.83, 24.07], [-3.88, 1.87, 35.66], [-4.66, -1.15, 35.91], [-4.66, -1.15, 32.74], [-3.88, 1.87, 32.67], [-3.9, 1.88, 29.55], [-4.64, -1.16, 29.57], [-4.66, -1.21, 26.31], [-3.8, 1.76, 26.33], [-11.49, -2.95, 35.66], [-0.86, 1.27, 35.91], [-0.86, 1.27, 32.74], [-11.49, -2.95, 32.67], [-11.5, -2.93, 29.63], [-0.85, 1.24, 29.75], [-12.27, -5.95, 26.9], [-11.72, -2.97, 26.56], [-7.69, -0.54, 35.66], [-8.47, -3.56, 35.91], [-8.47, -3.56, 32.74], [-7.68, -0.54, 32.67], [-7.64, -0.56, 29.61], [-8.5, -3.55, 29.54], [-8.8, -3.65, 25.77], [-7.64, -0.47, 26.54], [-6.12, 5.49, 35.66], [-6.9, 2.47, 35.91], [-6.9, 2.47, 32.74], [-6.12, 5.49, 32.67], [-6.09, 5.42, 29.63], [-6.92, 2.47, 29.58], [-6.92, 2.53, 26.46], [-6.1, 5.48, 26.52], [-13.73, 0.66, 35.66], [-3.1, 4.88, 35.91], [-3.1, 4.88, 32.74], [-13.72, 0.66, 32.67], [-13.68, 0.66, 29.59], [-14.51, -2.35, 29.59], [-3.21, 5.01, 25.61], [-13.71, 0.68, 26.41], [-9.92, 3.08, 35.66], [-10.71, 0.06, 35.91], [-10.7, 0.06, 32.74], [-9.92, 3.08, 32.67], [-9.98, 3.12, 29.56], [-10.68, 0.06, 29.63], [-10.59, -0.07, 26.61], [-10.09, 3.04, 26.4]], "largest_force_eV_per_A": 0.026}, "notes_on_the_results": {"warnings": ["YSb has few states at its Fermi level, which its faces, strain or doping can therefore move, and it's calculated without spin–orbit coupling."]}, "run_times": ["structure search with the learned potential PET-MAD and D3 (228 atoms): 510 s on 16 vCPUs (AMD EPYC).", "r²SCAN+rVV10 potentials and edges of a bulk crystal in our DFT code (12 atoms): 6 s on 16 vCPUs (AMD EPYC).", "HSE06 band edges of a bulk crystal in our DFT code (12 atoms): 9 s on 16 vCPUs (AMD EPYC).", "r²SCAN+rVV10 relaxation of a slab in our DFT code, 3 runs (48 to 228 atoms): 79 to 1,119 s each on 16 vCPUs (AMD EPYC, Intel Xeon).", "r²SCAN+rVV10 single point of a slab in our DFT code, 2 runs (180 to 228 atoms): 492 to 684 s each on 60 vCPUs (Intel Xeon).", "r²SCAN+rVV10 single point of a slab in our DFT code (48 atoms): 38 s on 16 vCPUs (AMD EPYC)."]}